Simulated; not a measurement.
{"formula": "Li2Pt(OH)6", "space_group": "P2_1/c", "property": "Bader charges", "method": {"name": "r²SCAN, with Bader's analysis of the density", "program": "our DFT code", "known_error": "In our tests on over 100 crystals, our DFT code's and VASP's mean charges of an element differed by 0.01 e in the median, and by about 0.3 e at most, in perchlorates, where our DFT code's match a calculation with all the electrons."}, "notes": ["A Bader charge is not an oxidation state: in a salt it's usually smaller, and in an alloy it also counts how the atoms share the space.", "Our own script averages the atoms' charges, and gives any maximum of the density on a bond between two like atoms of a non-metal or metalloid to those atoms.", "The values leave out spin–orbit coupling.", "The remaining notes are on the crystal's structure and ground state.", "In our tests on compounds of Rh, Ir, Pd, Pt or Au with oxygen or a halogen, the gap in r²SCAN was typically 30 to 50% narrower than HSE06's, which may itself be too wide."], "structure": {"cell": {"a": 5.061, "b": 5.336, "c": 9.85, "beta": 113.94}, "sites": [["Li", "4e", 0.4419, 0.2392, 0.8449], ["Pt", "2a", 0, 0, 0], ["O", "4e", 0.0833, 0.2513, 0.3693], ["O", "4e", 0.2375, 0.736, 0.9534], ["O", "4e", 0.383, 0.0916, 0.1639], ["H", "4e", 0.0657, 0.7391, 0.7313], ["H", "4e", 0.1409, 0.5723, 0.9334], ["H", "4e", 0.492, 0.181, 0.1164]], "relaxed_in": "r²SCAN", "starting_structure": "a guess, made by putting other elements into another crystal's structure, and relaxing or resizing it with learned potentials"}, "values": {"mean_charges_e": {"Li": 0.9, "Pt": 1.67, "O": -1.18, "H": 0.6}, "mean_basin_volumes_Å3": {"Li": 3.1, "Pt": 12.7, "O": 15.2, "H": 1.9}}, "ground_state": {"method": "r²SCAN", "program": "our DFT code", "energy_above_hull_meV_per_atom": 0, "magnetic_order": "none"}, "run_times": {"this_property": ["Our DFT code, r²SCAN single point with Bader charges (30 atoms, 168 k-points): 10 s on 16 vCPUs (Intel Xeon)."]}}